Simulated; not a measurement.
{"series": "Adsorption of the compounds MCl4 on Ge(100)-(2×1), with one H on each dimer atom", "what_changes": "the central atom M", "about": "These values are gathered from the members' own records, and the series may have further members that aren't given here. A pair of members is compared in the methods that have both. The methods disagree on it if two put it in opposite orders, each by more than any stated margin, and it's otherwise too close to tell if one is within that margin. Signs are counted likewise. A percentage is null where the mean size is within the margin. Agreement between methods doesn't show that they're right.", "quantities": [{"quantity": "adsorption energy, in eV", "methods_and_checks": ["Plane-wave PAW DFT, with one adsorbate in a periodic slab's cell. A learned potential proposed the poses, r²SCAN+rVV10 relaxed the best, and the other functionals took its lowest structure, which they relaxed again on metals and left as it was elsewhere, so another form may be lower in them. Each value is for the lowest structure found in which the adsorbate stays whole, counted from the clean slab and the free adsorbate, and is negative for binding. A member that reacted in every start, or in effect in its lowest structure, is missing. Reactions weren't searched for and no barrier was calculated, so a member with no remark on a lower product may be only metastable too. Members can also differ in their cell, as each one's coverage shows, and unlike surfaces in their slab's thickness and in how fully they're ended."], "members": [{"member": "SiCl4", "note": "0.8 per nm²; no bond to the surface; its class is unchecked against measurements", "r²SCAN+rVV10": -0.34, "rev-vdW-DF2": -0.29, "RPBE-D3": -0.32, "HSE06-D3": -0.5, "ωB97M-V": -0.44}, {"member": "TiCl4", "note": "0.8 per nm²; no bond to the surface; its class is unchecked against measurements", "r²SCAN+rVV10": -0.43, "rev-vdW-DF2": -0.36, "RPBE-D3": -0.48, "HSE06-D3": -0.64, "ωB97M-V": -0.53}, {"member": "ZrCl4", "note": "0.8 per nm²; Zr bonded to the surface's H at 2.35 Å; its class is unchecked against measurements", "r²SCAN+rVV10": -0.57, "rev-vdW-DF2": -0.48, "RPBE-D3": -0.56, "HSE06-D3": -0.82, "ωB97M-V": -0.7}, {"member": "HfCl4", "note": "0.8 per nm²; Hf bonded to the surface's H at 2.32 Å; its class is unchecked against measurements", "r²SCAN+rVV10": -0.56, "rev-vdW-DF2": -0.46, "RPBE-D3": -0.53, "HSE06-D3": -0.8, "ωB97M-V": -0.68}], "agreement": {"margin": 0.05, "all methods": {"on_each_member's_sign": {"agree": 4, "disagree": 0}, "on_each_pair's_order": {"agree": 4, "disagree": 0, "too_close_to_tell": 2}}, "rev-vdW-DF2 against r²SCAN+rVV10": {"on_each_member's_sign": {"agree": 4, "disagree": 0}, "on_each_pair's_order": {"agree": 5, "disagree": 0, "too_close_to_tell": 1}, "mean_difference": 0.0775, "mean_absolute_difference_as_percent_of_the_mean_size": 16.3, "mean_absolute_difference_in_changes_between_members_as_percent_of_their_mean_size": 20.7}, "RPBE-D3 against r²SCAN+rVV10": {"on_each_member's_sign": {"agree": 4, "disagree": 0}, "on_each_pair's_order": {"agree": 4, "disagree": 0, "too_close_to_tell": 2}, "mean_difference": 0.0025, "mean_absolute_difference_as_percent_of_the_mean_size": 5.8, "mean_absolute_difference_in_changes_between_members_as_percent_of_their_mean_size": 30.5}, "HSE06-D3 against r²SCAN+rVV10": {"on_each_member's_sign": {"agree": 4, "disagree": 0}, "on_each_pair's_order": {"agree": 5, "disagree": 0, "too_close_to_tell": 1}, "mean_difference": -0.215, "mean_absolute_difference_as_percent_of_the_mean_size": 45.3, "mean_absolute_difference_in_changes_between_members_as_percent_of_their_mean_size": 36.6}, "ωB97M-V against r²SCAN+rVV10": {"on_each_member's_sign": {"agree": 4, "disagree": 0}, "on_each_pair's_order": {"agree": 5, "disagree": 0, "too_close_to_tell": 1}, "mean_difference": -0.113, "mean_absolute_difference_as_percent_of_the_mean_size": 23.7, "mean_absolute_difference_in_changes_between_members_as_percent_of_their_mean_size": 13.4}}}]}